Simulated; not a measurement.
{"film": "amorphous In–Ga–Zn oxide (In:Ga:Zn = 4:2:3)", "defect": "an added N₂ molecule", "series": "N₂ molecules in amorphous In–Ga–Zn oxide (In:Ga:Zn = 4:2:3), from site to site", "method": "Plane-wave PAW DFT in our DFT code, at the one k-point (¼, ¼, ¼) and at the film's own fixed lattice. r²SCAN found the structures, with the middle of a smooth cutoff at 330 eV in the searches and then at 540 eV. HSE06, DD-PBE0 and HISS are single points at those structures, at 510 eV. DD-PBE0 has 1/ε∞ = 0.267 of exact exchange, by the film's calculated ε∞, and HISS is a double range-separated hybrid. An even number of electrons was relaxed without spin, and then tested for a lower magnetic state in r²SCAN, but not in the hybrids. \"HSE06, relaxed\" is no single point, but has each structure converged again in HSE06. At each charge DFT relaxed starting structures about the site. Where a first round of those gave a form of the wanted sort, with an even number of electrons, a learned potential proposed more. The lowest form of that sort was taken, which needn't be the lowest in the cell. Where hops were searched, it then settled, step by step, into any lower minimum that it reaches with its charge kept, either over less than 0.2 eV or, if that minimum is no hop away, by a way no higher than its lowest hop. The film wasn't annealed about it. Only whole, neutral N₂ was searched. The first starts lay within about 3.5 Å of the chosen O, and were followed wherever they relaxed to. No dispersion correction was added, which would lower a molecule's energy in the film. Its turning and rattling are treated as harmonic vibrations, which is crude in a wide void. A hop moves the defect by over 1.5 Å, or changes which anions are bonded to each other. It keeps its charge all the way, and in r²SCAN has a barrier back of at least 0.15 eV. Ways on which the charge leaves for a band weren't aimed at, and don't count. A hop may only cross the void that it's in, and leaving that can take several times as much, so the lowest doesn't show how mobile it is. It starts beside its cell's widest void, so the barriers to leaving that are probably higher than those between narrower places. A hop's barrier is r²SCAN's highest saddle over the start, with no zero-point energy or correction for images. Where it has several, those within 0.1 eV of that one were tested too, and some lower ones, as where its prefactor is large. Its rate adds the waiting time over any of them that lengthens the wait by a quarter or more in some method. An untested one may still be the slowest. A rate is along that one way, and counts no time in any minimum but the start. A hop's end may fall further. A single hop may be undone, so these aren't the activation energies of diffusion. Climbing-image nudged elastic bands (NEBs) ran towards the likeliest neighbouring minima. A saddle was sought at each hump, and any that converged was relaxed down both sides, until saddles, or NEBs with no hump, joined the two ends, or a few rounds had run. The lowest hops found are given, with each sort of end in turn. Rates are from harmonic transition-state theory with quantum modes and no thermal expansion, times Skodje and Truhlar's tunnelling factor for a parabolic barrier. A prefactor is one saddle's rate divided by exp(−barrier/kT), so it includes the zero-point energy, which the barrier leaves out. Every method's rate has r²SCAN's prefactor, in which any other mode within 15 cm⁻¹ of zero counts as 15. The modes are the whole cell's, at the lower cutoff. Structures and charges are r²SCAN's. A way that was still unjoined after a few rounds of NEBs was dropped, unless those put it under every joined hop, in which case more were run. In, Ga and Zn count as bonded to O, F or N within 2.65, 2.35 and 2.5 Å, and to Cl within 0.35 more. Two anions are bonded within 2.1 Å, or 2.3 with Cl. A metal's count of O leaves out an added O₂. Its bond to O is broken or made if it passes that length by 0.15 Å on both sides.", "film's_making": "The film is modelled by 6 cubic, periodic and stoichiometric cells of 168 atoms, with no surface and no hydrogen of their own. A learned potential cooled each from a melt, at 10 K/ps from 1,900 to 700 K, at no pressure. 2 more of this film's cells were dropped for beginning to crystallise. r²SCAN relaxed the cells to zero pressure, though a cube keeps a shear stress of about 1 GPa, and aged them: it put a vacancy (neutral, and +2) or a proton at each O, or a hydride beside each metal atom, relaxed, undid that and relaxed again, and kept any form that was over 0.04 eV lower with no O–O or metal–metal bond. A wider search can still find lower ones. A sputtered or ALD film isn't made so, and its structure may differ.", "known_errors": "At 14 sites of seven such defects in two compositions, r²SCAN's search was repeated with about twice the starts and paths. Two, of F and Cl in an O's place, found lower starts and hadn't ended. Of the others' 14 lowest barriers, eight stayed within 0.05 eV, and six fell, by 3 to 23%, so a lower hop is often missed. Converged again in cells four times as large, in r²SCAN at the lower cutoff, 13 barriers moved by 0.06 eV (root mean square; 4% of their mean), and one of them by about 20%. Another, which moves 26 atoms, didn't converge there. At the same structures, 94 r²SCAN barriers, none of them O₂'s, differed in VASP by 0.05 eV (root mean square; 4% of their mean), and the oxide ion's by 9%. Against the RPA at the same structures, 131 barriers of F, Cl, N₂ and the oxide ion differed by 8% in r²SCAN, 4% in HSE06, 5% in DD-PBE0 and 14% in HISS (root mean squares, over their mean of 1.3 eV). These defects' prefactors weren't tested, and nor was the harmonic approximation.", "lab_check": "We know of no measured barrier or rate that is surely this defect's, so these values are unchecked.", "cell": {"atoms": "In32 Ga16 Zn24 O96", "side_Å": 13.0, "film's_density_g/cm³": 6.04}, "site": "cell 3, site 128, an O that was chosen beside its cell's widest void", "charges": [{"charge": "0", "start": {"it_is": "an N₂ molecule", "bonds": ["N–N at 1.096 Å"], "its_anions": [{"atom": "N", "its_metals_(and_how_many_O_each_has)": "none", "Bader_charge_e": -0.11}, {"atom": "N", "its_metals_(and_how_many_O_each_has)": "none", "Bader_charge_e": 0.0}]}, "search": "12 relaxations at neighbouring places, 21 NEBs and 8 saddles, some of which may be the same", "hops": [{"hop": "N₂ moves to another place", "its_move_Å": 4.08, "saddles_on_the_way": 1, "film's_change": {"furthest_move": "N by 4.42 Å", "move_over_0.5_Å": "2 N, 4 O, 2 Zn and 1 In", "bonds_broken": "3 In–O and 3 Zn–O", "bonds_made": "2 In–O, 1 Ga–O and 3 Zn–O"}, "saddle": {"its_unstable_mode_moves_most": "N", "bonds": ["N–N at 1.103 Å"], "its_anions": [{"atom": "N", "its_metals_(and_how_many_O_each_has)": "In at 2.47 Å (4 O)", "Bader_charge_e": -0.1}, {"atom": "N", "its_metals_(and_how_many_O_each_has)": "none", "Bader_charge_e": -0.02}], "atoms_within_3.5_Å_of_the_moving_N_xyz": "N 0.00 0.00 0.00; N 0.36 0.31 -1.00; O -2.31 -0.50 -0.51; In 1.20 1.68 1.34; O 2.59 0.62 0.36; Zn -1.90 0.54 -2.07; In 2.52 -1.36 -0.13; O -1.14 2.31 -1.47; O 0.61 -2.75 -1.00; In -1.58 -2.34 -1.10; O 1.48 -2.03 1.77; O -0.76 -1.20 -2.80; O -0.32 2.97 1.34; O 0.92 0.68 3.13; Ga -3.27 0.09 0.93", "imaginary_wavenumber_cm⁻¹": 70}, "end": {"it_is": "an N₂ molecule", "bonds": ["N–N at 1.100 Å"], "its_anions": [{"atom": "N", "its_metals_(and_how_many_O_each_has)": "In at 2.45 Å (4 O)", "Bader_charge_e": -0.17}, {"atom": "N", "its_metals_(and_how_many_O_each_has)": "none", "Bader_charge_e": 0.03}]}, "end_over_the_start_eV": {"r²SCAN": 1.78, "HSE06": 1.92, "DD-PBE0": 1.95, "HISS": 2.15, "HSE06, relaxed": 1.91}, "barrier_eV": {"r²SCAN": 2.28, "HSE06": 2.34, "DD-PBE0": 2.35, "HISS": 2.46, "HSE06, relaxed": 2.31}, "barrier's_range_across_methods": {"eV": 0.19, "percent_of_their_mean": 8}, "zero-point_change_eV": -0.02, "rates": {"100 °C": {"prefactor_THz": 110.0, "log10_of_the_rate_per_second": {"r²SCAN": -16.7, "HSE06": -17.6, "DD-PBE0": -17.7, "HISS": -19.3, "HSE06, relaxed": -17.2}, "range_in_decades": 2.5}, "250 °C": {"prefactor_THz": 100.0, "log10_of_the_rate_per_second": {"r²SCAN": -7.9, "HSE06": -8.5, "DD-PBE0": -8.6, "HISS": -9.7, "HSE06, relaxed": -8.3}, "range_in_decades": 1.8}, "400 °C": {"prefactor_THz": 98.0, "log10_of_the_rate_per_second": {"r²SCAN": -3.1, "HSE06": -3.5, "DD-PBE0": -3.6, "HISS": -4.5, "HSE06, relaxed": -3.3}, "range_in_decades": 1.4}}}], "barriers_of_the_other_hops_that_were_found,_in_r²SCAN_at_the_lower_cutoff_eV": [3.35], "notes": ["r²SCAN's search also met a minimum 0.22 eV under the start, with the defect 5.3 Å away and 4 of the atoms moved by over 0.5 Å."]}], "note_on_the_runs": "A run of rough relaxations has up to four, with the time of all and the steps of the longest.", "run_times": ["rough r²SCAN relaxations of a search, in our DFT code, 3 runs (170 atoms): 592 to 2,753 s each on 4 vCPUs (AMD EPYC, Intel Xeon).", "rough r²SCAN bands, with their saddles and descents, in our DFT code, 21 runs (170 atoms): 226 to 4,903 s each on 4 vCPUs (AMD EPYC, Intel Xeon).", "r²SCAN saddle search and single point, in our DFT code (170 atoms): 300 s on 8 vCPUs (Intel Xeon).", "single points in HSE06, DD-PBE0, HISS, with the search for lower states, in our DFT code, 2 runs (170 atoms): 49 to 67 s each on one H100.", "HSE06 saddle search and single point, in our DFT code (170 atoms): 49 s on one H100.", "r²SCAN relaxation and single point, in our DFT code (170 atoms): 265 s on 8 vCPUs (Intel Xeon).", "HSE06 relaxation and single point, in our DFT code (170 atoms): 35 s on one H100.", "the whole cell's rough r²SCAN force constants, by finite differences, in our DFT code, 2 runs (170 atoms): 217 to 236 s each on one H100."]}